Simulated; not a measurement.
{"series": "Reactions with SiCl(CH3)3 in the gas: addition, by its Si–Cl, at a precursor's O", "what_changes": "the precursor, which may be a fragment of one or the product of its earlier exchanges, and may never have been made", "about": "These values are gathered from the members' own records, and the series may have further members that aren't given here. A pair of members is compared in the methods that have both. The methods disagree on it if two put it in opposite orders, each by more than any stated margin, and it's otherwise too close to tell if one is within that margin. Signs are counted likewise. A percentage is null where the mean size is within the margin. Agreement between methods doesn't show that they're right.", "quantities": [{"quantity": "the reaction's enthalpy at 298 K, in kJ/mol", "methods_and_checks": ["Single points in def2-TZVPD in PySCF, on ωB97X-D3(BJ) structures (or in a few cases ωB97X-V's) that the learned potential OrbMol-v2 proposed, with harmonic thermal terms. Each is one reaction of free molecules in the gas, which was listed by rule, and the pair may react faster in another way. Against measurements on small molecules, ωB97M-V missed three of our five marks. Its reaction enthalpies are off by 7 kJ/mol on average (8%) in 27 cases with no transition metal, which passed, and by 20 (24%) in 14 with one, which missed. Its 16 rates of abstraction are off threefold on average, which passed. Its 12 other rates are off twentyfold, and their changes between like cases by 106%, which missed. The worst are its only two of transition metals: Ti(NMe2)4 with NH3 is ten million times too slow, for no known reason, and Fe(CO)4 with H2, which changes spin, 20,000 times too fast. Its 20 activation energies are off by 7 kJ/mol (42%), which missed. In that order CCSD(T), which lacks that Ti case, is off by 6%, 16%, elevenfold, eightfold and 21%. Four more cases have no calculated rate. Nearly all the rates are of silanes and germanes, and none is of Mo, W, Ru, Rh or Ir, nor of an exchange between centres, a silylation, an addition to an oxo or a transfer of O."], "members": [{"member": "MoO2Br2 + SiCl(CH3)3 → MoO(Si(CH3)3(O))Br2Cl", "note": "Its own record has doubts.", "ωB97M-V": -26.5, "PW6B95-D3(BJ)": -35.6, "PBE0-D3(BJ)": -33.1, "r²SCAN-D4": -33.7}, {"member": "MoO2Cl2 + SiCl(CH3)3 → MoO(Si(CH3)3(O))Cl3", "note": "Its own record has doubts.", "ωB97M-V": -24.8, "PW6B95-D3(BJ)": -33.9, "PBE0-D3(BJ)": -31.2, "r²SCAN-D4": -35.0}, {"member": "RuO4 + SiCl(CH3)3 → RuO3(Si(CH3)3(O))Cl", "note": "Its own record has doubts.", "ωB97M-V": 91.9, "PW6B95-D3(BJ)": 78.4, "PBE0-D3(BJ)": 84.4, "r²SCAN-D4": 72.2}, {"member": "WO2Cl2 + SiCl(CH3)3 → WO(Si(CH3)3(O))Cl3", "note": "Its own record has doubts.", "ωB97M-V": -69.2, "PW6B95-D3(BJ)": -74.1, "PBE0-D3(BJ)": -71.6, "r²SCAN-D4": -72.2}, {"member": "WOF4 + SiCl(CH3)3 → W(Si(CH3)3(O))ClF4", "note": "Its own record has doubts.", "ωB97M-V": -43.5, "PW6B95-D3(BJ)": -51.9, "PBE0-D3(BJ)": -48.0, "r²SCAN-D4": -58.0}], "agreement": {"margin": 4.0, "all methods": {"on_each_member's_sign": {"agree": 5, "disagree": 0}, "on_each_pair's_order": {"agree": 9, "disagree": 0, "too_close_to_tell": 1}}, "PW6B95-D3(BJ) against ωB97M-V": {"on_each_member's_sign": {"agree": 5, "disagree": 0}, "on_each_pair's_order": {"agree": 9, "disagree": 0, "too_close_to_tell": 1}, "mean_difference": -9.0, "mean_absolute_difference_as_percent_of_the_mean_size": 17.6, "mean_absolute_difference_in_changes_between_members_as_percent_of_their_mean_size": 5.3}, "PBE0-D3(BJ) against ωB97M-V": {"on_each_member's_sign": {"agree": 5, "disagree": 0}, "on_each_pair's_order": {"agree": 9, "disagree": 0, "too_close_to_tell": 1}, "mean_difference": -5.48, "mean_absolute_difference_as_percent_of_the_mean_size": 10.7, "mean_absolute_difference_in_changes_between_members_as_percent_of_their_mean_size": 3.6}, "r²SCAN-D4 against ωB97M-V": {"on_each_member's_sign": {"agree": 5, "disagree": 0}, "on_each_pair's_order": {"agree": 9, "disagree": 0, "too_close_to_tell": 1}, "mean_difference": -10.9, "mean_absolute_difference_as_percent_of_the_mean_size": 21.3, "mean_absolute_difference_in_changes_between_members_as_percent_of_their_mean_size": 11.9}}}, {"quantity": "the enthalpy of the fastest path's highest saddle over the free reactants at 298 K, in kJ/mol", "methods_and_checks": ["Single points in def2-TZVPD in PySCF, on ωB97X-D3(BJ) structures (or in a few cases ωB97X-V's) that the learned potential OrbMol-v2 proposed, with harmonic thermal terms. Each is one reaction of free molecules in the gas, which was listed by rule, and the pair may react faster in another way. Against measurements on small molecules, ωB97M-V missed three of our five marks. Its reaction enthalpies are off by 7 kJ/mol on average (8%) in 27 cases with no transition metal, which passed, and by 20 (24%) in 14 with one, which missed. Its 16 rates of abstraction are off threefold on average, which passed. Its 12 other rates are off twentyfold, and their changes between like cases by 106%, which missed. The worst are its only two of transition metals: Ti(NMe2)4 with NH3 is ten million times too slow, for no known reason, and Fe(CO)4 with H2, which changes spin, 20,000 times too fast. Its 20 activation energies are off by 7 kJ/mol (42%), which missed. In that order CCSD(T), which lacks that Ti case, is off by 6%, 16%, elevenfold, eightfold and 21%. Four more cases have no calculated rate. Nearly all the rates are of silanes and germanes, and none is of Mo, W, Ru, Rh or Ir, nor of an exchange between centres, a silylation, an addition to an oxo or a transfer of O."], "members": [{"member": "MoO2Br2 + SiCl(CH3)3 → MoO(Si(CH3)3(O))Br2Cl", "note": "Its own record has doubts.", "ωB97M-V": 87.8, "PW6B95-D3(BJ)": 79.0, "PBE0-D3(BJ)": 82.3, "r²SCAN-D4": 81.3}, {"member": "MoO2Cl2 + SiCl(CH3)3 → MoO(Si(CH3)3(O))Cl3", "note": "Its own record has doubts.", "ωB97M-V": 85.9, "PW6B95-D3(BJ)": 78.2, "PBE0-D3(BJ)": 81.5, "r²SCAN-D4": 79.2}, {"member": "RuO4 + SiCl(CH3)3 → RuO3(Si(CH3)3(O))Cl", "note": "Its own record has doubts.", "ωB97M-V": 140.8, "PW6B95-D3(BJ)": 131.1, "PBE0-D3(BJ)": 136.0, "r²SCAN-D4": 126.0}, {"member": "WO2Cl2 + SiCl(CH3)3 → WO(Si(CH3)3(O))Cl3", "note": "Its own record has doubts.", "ωB97M-V": 59.5, "PW6B95-D3(BJ)": 54.5, "PBE0-D3(BJ)": 58.1, "r²SCAN-D4": 58.0}, {"member": "WOF4 + SiCl(CH3)3 → W(Si(CH3)3(O))ClF4", "note": "Its own record has doubts.", "ωB97M-V": 79.9, "PW6B95-D3(BJ)": 74.5, "PBE0-D3(BJ)": 79.0, "r²SCAN-D4": 73.0}], "agreement": {"margin": 4.0, "all methods": {"on_each_member's_sign": {"agree": 5, "disagree": 0}, "on_each_pair's_order": {"agree": 7, "disagree": 0, "too_close_to_tell": 3}}, "PW6B95-D3(BJ) against ωB97M-V": {"on_each_member's_sign": {"agree": 5, "disagree": 0}, "on_each_pair's_order": {"agree": 8, "disagree": 0, "too_close_to_tell": 2}, "mean_difference": -7.32, "mean_absolute_difference_as_percent_of_the_mean_size": 8.1, "mean_absolute_difference_in_changes_between_members_as_percent_of_their_mean_size": 7.5}, "PBE0-D3(BJ) against ωB97M-V": {"on_each_member's_sign": {"agree": 5, "disagree": 0}, "on_each_pair's_order": {"agree": 7, "disagree": 0, "too_close_to_tell": 3}, "mean_difference": -3.4, "mean_absolute_difference_as_percent_of_the_mean_size": 3.7, "mean_absolute_difference_in_changes_between_members_as_percent_of_their_mean_size": 7.4}, "r²SCAN-D4 against ωB97M-V": {"on_each_member's_sign": {"agree": 5, "disagree": 0}, "on_each_pair's_order": {"agree": 9, "disagree": 0, "too_close_to_tell": 1}, "mean_difference": -7.28, "mean_absolute_difference_as_percent_of_the_mean_size": 8.0, "mean_absolute_difference_in_changes_between_members_as_percent_of_their_mean_size": 15.8}}}]}